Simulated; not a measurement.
{"formula": "SrB2Se6", "space_group": "Cmc2_1", "property": "Bader charges", "method": {"name": "r²SCAN+rVV10, with Bader's analysis of the density", "program": "our DFT code", "known_error": "In our tests on over 100 crystals, our DFT code's and VASP's mean charges of an element differed by 0.01 e in the median, and by about 0.3 e at most, in perchlorates, where our DFT code's match a calculation with all the electrons."}, "notes": ["Sites are numbered by element in the order of the structure's list, and are given only where an element's atoms differ by 0.05 e or more.", "A Bader charge is not an oxidation state: in a salt it's usually smaller, and in an alloy it also counts how the atoms share the space.", "Our own script averages the atoms' charges, and gives any maximum of the density on a bond between two like atoms of a non-metal or metalloid to those atoms.", "The remaining notes are on the crystal's structure and ground state.", "The gap in r²SCAN+rVV10 is typically 20 to 30% too narrow, by our tests."], "caution": "The crystal's structure or ground state is in some doubt; see the notes after the results.", "values": {"mean_charges_e": {"Sr": 1.56, "B": 0.88, "Se": -0.55}, "charges_of_unlike_sites_e": {"Se1": -0.81, "Se2": -0.73, "Se3": -0.44, "Se4": -0.45}, "mean_basin_volumes_Å3": {"Sr": 20.8, "B": 6.3, "Se": 31.2}}, "structure": {"cell": {"a": 12.31, "b": 6.878, "c": 10.429}, "sites": [["Sr", "4a", 0, 0.2133, 0], ["B", "8b", 0.1074, 0.2818, 0.4418], ["Se", "4a", 0, 0.1561, 0.3109], ["Se", "4a", 0, 0.3477, 0.5905], ["Se", "8b", 0.1776, 0.4858, 0.8547], ["Se", "8b", 0.2071, 0.0924, 0.531]], "relaxed_in": "r²SCAN+rVV10", "starting_structure": "a guess, made by putting other elements into another crystal's structure, and relaxing or resizing it with learned potentials"}, "ground_state": {"method": "r²SCAN+rVV10", "program": "our DFT code", "energy_above_hull_meV_per_atom": 17, "magnetic_order": "none"}, "notes_on_the_results": {"notes": ["The remaining notes are on the crystal's structure and ground state.", "Learned potentials relaxed some other structures of this formula and put them higher, and DFT didn't calculate them, so one may still be lower."]}, "run_times": {"this_property": ["Our DFT code, r²SCAN+rVV10 single point with Bader charges (18 atoms, 108 k-points): 31 s on 16 vCPUs (AMD EPYC)."]}}